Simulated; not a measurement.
{"material": "Pnma SrTa₂O₆(001) on Pa-3 SrN₂O₆(110)", "family": "junctions of semiconductors and insulators", "design": {"substrate": "SrN2O6", "film": "SrTa2O6", "fit": 1}, "method": "One abrupt interface between two stoichiometric slabs in vacuum, at 0 K, with the film strained to the substrate. Indices are on the axes of each space group's standard setting. Each crystal was relaxed beforehand in r²SCAN+rVV10 in VASP. The learned potential PET-MAD ranked its faces and endings, and with D3 chose the arrangement, and but for magnetic metals and some other magnets set the film's thinning and inner displacements and each slab's far face, which DFT holds as they are. r²SCAN+rVV10 in our DFT code (PAW, 480 eV, dipole correction) relaxed up to 6 Å on each side of the interface, and the same atoms of each slab alone, for up to three pairs of endings. The values are those of the pair with the highest work of separation less the cost of its two cuts, which is the potential's less what the bare slabs gain in DFT. Band edges are those of the unstrained bulk crystals in HSE06, plus any spin–orbit shift from r²SCAN in VASP, lined up by the atoms' potentials in each slab's middle, and followed to the interface along any field there.", "check_against_measurements": {"summary": "The valence offsets were compared with published measurements on 103 pairs, whatever face was measured, and the conduction offsets on 40, many of them derived from measured gaps. They were 0.91 and 0.93 eV off (root mean square). Half of the valence offsets were within 0.38 eV, but 19 missed by over 1 eV, and the worst by 3.9 eV. Sorted afterwards, those with a face that is said to be made neutral by a partly filled plane, or with a warning of a field, did no better than predicting no change, and those with a gap of over 6 eV were about 1.2 eV off. The work and the dipole are unchecked. About a fifth of the library was added after this comparison: most of its magnets, ordered alloys and semimetals, every crystal of over 24 atoms, and those with Pr, Nd or a noble gas.", "properties": {"valence offset": {"bar": "missed, with a mean error in a change of 0.92 eV, against a bar of 0.35 and 1.76 for predicting no change", "least_change_taken_as_resolved": "0.95 eV"}, "conduction offset": {"bar": "missed, with a mean error in a change of 0.70 eV, against a bar of 0.35 and 1.42 for predicting no change", "least_change_taken_as_resolved": "0.95 eV"}}}, "warnings": ["Only those faces of SrN₂O₆ that have small cells were tried, so it may have one of lower energy.", "Only those faces of SrTa₂O₆ that have small cells were tried, so it may have one of lower energy.", "Nothing tests how far the two crystals would react in time, or whether this interface could be grown. Other faces, endings or oxygen contents can give very different values."], "caution": "Some of these results are doubtful; see the notes after them.", "substrate": {"formula": "SrN2O6", "space_group": "Pa-3", "lattice_lengths_A": [7.684, 7.684, 7.684], "face": "(110)", "cells_in_the_ending": 1, "outer_planes_before_relaxing": "O₃, NO at 0.4 Å, Sr₂N₂O₂ at 1.4 Å, O₂ at 1.6 Å", "on_the_relaxed_bare_face": "each element's outermost atom lies at a depth of 0.0 Å for O, 0.5 Å for N and 2.0 Å for Sr", "hse06_gap_eV": 5.78, "r2scan_rvv10_gap_without_spin_orbit_coupling_eV": 4.31, "spin_orbit_coupling_included": true, "bare_ionisation_energy_eV": 9.17, "bare_electron_affinity_eV": 3.39}, "film": {"formula": "SrTa2O6", "space_group": "Pnma", "lattice_lengths_A": [11.004, 7.622, 5.608], "face": "(001)", "cells_in_the_ending": 1, "outer_planes_before_relaxing": "O₂, O₃ at 0.4 Å, SrTa₂O at 1.0 Å, SrTa₂O at 1.4 Å", "on_the_relaxed_bare_face": "each element's outermost atom lies at a depth of 0.0 Å for O, 1.0 Å for Ta and 1.1 Å for Sr", "note": "The lattice lengths are the unstrained crystal's, and the bare levels the strained film's.", "hse06_gap_eV": 4.8, "r2scan_rvv10_gap_without_spin_orbit_coupling_eV": 3.81, "spin_orbit_coupling_included": true, "bare_ionisation_energy_eV": 7.61, "bare_electron_affinity_eV": 2.8}, "fit": "1 cell of SrTa₂O₆(001) on 1 of SrN₂O₆(110), with [010] along [001], in 83.5 Å² and 252 atoms; the film is strained by +0.8% and −1.2% in the plane and +0.5% along its normal", "values": {"valence_offset_eV": 0.72, "conduction_offset_eV": -0.26, "work_of_separation_J_per_m2": 0.77, "shortest_distance_across_A": 2.25, "interface_dipole_eV": -0.85, "alignment": "straddling (type I), with the lower conduction edge in SrTa₂O₆ and the higher valence edge in SrTa₂O₆"}, "standard_errors": {}, "definitions": {"valence_offset_eV": "The film's valence edge less the substrate's.", "conduction_offset_eV": "The film's conduction edge less the substrate's.", "work_of_separation_J_per_m2": "The energy to part the interface into two relaxed slabs, with the film still strained.", "shortest_distance_across_A": "The shortest distance between an atom of the substrate and one of the film.", "interface_dipole_eV": "How far joining raises the film's levels against the substrate's, from where a common vacuum level puts them."}, "search": ["the learned potential PET-MAD, with D3's dispersion, relaxed 32 placings, and has a work of separation of 0.78 J/m² for this one", "SrN₂O₆ ends, before relaxing and in one cell of its face, in O₃, NO at 0.4 Å, Sr₂N₂O₂ at 1.4 Å, O₂ at 1.6 Å", "SrTa₂O₆ ends, before relaxing and in one cell of its face, in O₂, O₃ at 0.4 Å, SrTa₂O at 1.0 Å, SrTa₂O at 1.4 Å"], "other_endings": [], "bonding": "shortest distance across 2.25 Å (Ta–O, the film's atom first); contacts within 1.17 times their covalent radii and 0.7 Å of both atoms' shortest: Ta–O 1.2 per nm² at 2.25 Å, O–Sr 6.0 per nm² at 2.50–2.97 Å, Sr–O 7.2 per nm² at 2.60–2.89 Å, Sr–N 1.2 per nm² at 3.11 Å", "structure": {"cell_A": [[7.684, 0.0, 0.0], [0.0, 10.867, 0.0], [0.0, 0.0, 53.76]], "symbols": "O O O O N O O Sr Sr N N O O N O O O O O O O O N O O Sr Sr N N O O N O O O O O O O O N O O Sr Sr N N O O N O O O O O O O O N O O Sr Sr N N O O N O O O O O O O O N O O Sr Sr N N O O N O O O O O O O O N O O Sr Sr N N O O N O O O O O O O O N O O Sr Sr N N O O N O O O O O O O O O Sr Ta Ta O O Ta Ta Sr O O O O O O O O O O Sr Ta Ta O O Ta Ta Sr O O O O O O O O O O Sr Ta Ta O O Ta Ta Sr O O O O O O O O O O Sr Ta Ta O O Ta Ta Sr O O O O O O O O O O Sr Ta Ta O O Ta Ta Sr O O O O O O O O O O Sr Ta Ta O O Ta Ta Sr O O O O O O O O O O Sr Ta Ta O O Ta Ta Sr O O O O O", "substrate_atoms": 126, "positions_from_the_learned_potential_A": [[0.9, 1.48, 7.24], [1.01, 3.65, 7.23], [5.48, 4.46, 8.1], [2.03, 6.68, 8.08], [0.66, 2.59, 7.74], [7.68, 2.62, 8.84], [3.64, 7.66, 9.15], [0.04, 5.32, 9.14], [0.0, 0.12, 9.26], [2.54, 7.09, 9.13], [5.05, 3.92, 9.13], [4.09, 3.13, 9.12], [7.23, 8.35, 8.84], [6.41, 8.26, 9.78], [5.63, 4.15, 10.24], [1.93, 6.91, 10.23], [2.09, 9.84, 10.31], [2.19, 1.14, 10.38], [6.14, 7.16, 10.29], [5.85, 9.31, 10.22], [5.92, 1.32, 10.74], [1.72, 4.02, 10.78], [2.64, 0.02, 10.73], [3.62, 10.81, 11.48], [0.17, 5.12, 11.83], [3.85, 2.79, 11.76], [3.81, 8.13, 11.75], [6.42, 1.02, 11.85], [1.19, 4.41, 11.85], [7.46, 0.32, 11.88], [4.02, 5.53, 12.09], [5.04, 5.48, 12.82], [5.9, 1.42, 12.9], [1.7, 4.07, 12.94], [1.76, 7.09, 13.17], [1.64, 9.26, 13.15], [5.48, 4.38, 13.21], [5.61, 6.54, 13.15], [5.52, 9.51, 13.44], [2.1, 1.3, 13.48], [1.2, 8.15, 13.52], [0.17, 8.1, 14.25], [3.67, 2.42, 14.5], [0.0, 0.0, 14.55], [0.0, 5.43, 14.55], [2.65, 1.69, 14.55], [5.04, 9.18, 14.55], [4.01, 8.45, 14.6], [7.52, 2.76, 14.85], [6.49, 2.72, 15.58], [5.59, 9.56, 15.61], [2.17, 1.35, 15.66], [2.1, 4.37, 15.85], [2.17, 6.55, 15.9], [6.01, 1.6, 15.91], [5.94, 3.78, 15.96], [6.01, 6.8, 16.15], [1.74, 9.45, 16.2], [2.65, 5.43, 16.24], [3.67, 5.39, 16.97], [0.17, 10.57, 17.22], [3.84, 8.15, 17.27], [3.84, 2.72, 17.27], [6.49, 6.46, 17.27], [1.2, 9.84, 17.27], [7.52, 5.73, 17.31], [4.01, 0.05, 17.56], [5.04, 0.0, 18.29], [5.94, 6.85, 18.33], [1.68, 9.5, 18.38], [1.74, 1.65, 18.57], [1.68, 3.83, 18.62], [5.52, 9.75, 18.63], [5.59, 1.07, 18.68], [5.52, 4.08, 18.87], [2.1, 6.74, 18.92], [1.2, 2.72, 18.96], [0.17, 2.67, 19.68], [3.67, 7.85, 19.93], [0.0, 5.43, 19.98], [0.0, 0.0, 19.98], [2.65, 7.12, 19.98], [5.04, 3.74, 19.98], [4.01, 3.02, 20.03], [7.52, 8.2, 20.28], [6.49, 8.15, 21.01], [5.59, 4.13, 21.05], [2.17, 6.8, 21.09], [2.18, 9.9, 21.17], [2.14, 1.18, 21.45], [6.01, 7.05, 21.35], [5.95, 9.21, 21.4], [6.02, 1.39, 21.69], [1.74, 4.04, 21.67], [2.65, 0.06, 21.69], [3.64, 10.85, 22.45], [0.23, 5.18, 22.72], [3.83, 2.72, 22.76], [3.86, 8.14, 22.67], [6.46, 1.01, 22.79], [1.22, 4.43, 22.74], [7.47, 0.28, 22.84], [4.03, 5.47, 22.96], [5.03, 5.43, 23.71], [5.89, 1.36, 23.85], [1.7, 4.05, 23.84], [1.9, 6.92, 24.14], [1.31, 8.91, 23.51], [5.52, 4.32, 24.01], [5.53, 6.48, 24.16], [5.39, 9.43, 24.47], [2.06, 1.15, 24.53], [1.15, 7.91, 24.23], [0.2, 7.9, 25.06], [3.23, 2.41, 25.84], [7.6, 10.37, 25.36], [0.01, 5.45, 25.46], [2.38, 1.53, 25.66], [4.43, 9.8, 25.21], [3.34, 9.23, 25.1], [0.04, 2.76, 25.58], [6.77, 2.53, 26.31], [4.61, 10.73, 26.02], [1.83, 0.98, 26.67], [6.63, 1.43, 26.9], [5.88, 3.4, 26.47], [5.84, 5.87, 46.53], [2.22, 5.87, 46.53], [0.19, 7.8, 46.15], [2.36, 2.8, 45.99], [5.7, 2.8, 46.0], [0.19, 1.73, 45.43], [6.02, 7.56, 45.53], [2.04, 7.56, 45.53], [0.19, 4.32, 45.29], [4.03, 7.84, 45.7], [5.9, 4.46, 45.24], [2.16, 4.46, 45.23], [4.03, 1.22, 44.99], [1.91, 9.28, 44.62], [6.15, 9.28, 44.62], [4.03, 4.73, 44.66], [6.18, 6.51, 44.04], [1.88, 6.51, 44.04], [6.23, 1.01, 43.77], [1.83, 1.01, 43.77], [4.03, 10.23, 43.24], [1.82, 3.85, 43.3], [6.24, 3.85, 43.3], [4.03, 6.46, 42.68], [5.95, 10.0, 42.81], [2.13, 10.01, 42.81], [4.03, 2.29, 42.67], [0.19, 9.95, 42.41], [5.97, 2.26, 42.27], [2.1, 2.26, 42.27], [0.19, 5.65, 42.33], [2.48, 8.44, 41.76], [5.58, 8.44, 41.76], [0.19, 2.18, 41.76], [5.73, 0.45, 41.31], [2.33, 0.45, 41.31], [5.69, 5.88, 40.94], [2.36, 5.89, 40.94], [0.19, 7.57, 40.49], [2.49, 3.02, 40.48], [5.58, 3.01, 40.47], [0.19, 0.3, 39.93], [5.98, 7.71, 39.94], [2.08, 7.71, 39.94], [0.19, 4.57, 39.86], [4.03, 7.75, 39.56], [5.92, 4.61, 39.49], [2.13, 4.61, 39.49], [4.03, 1.15, 39.49], [1.73, 9.3, 38.94], [6.33, 9.3, 38.94], [4.03, 4.75, 38.94], [6.21, 6.44, 38.48], [1.85, 6.44, 38.48], [6.21, 1.0, 38.12], [1.85, 1.0, 38.12], [4.03, 10.19, 37.66], [1.73, 3.87, 37.66], [6.33, 3.87, 37.66], [4.03, 6.58, 37.11], [5.92, 10.04, 37.12], [2.14, 10.04, 37.12], [4.03, 2.32, 37.04], [0.19, 10.0, 36.74], [5.98, 2.28, 36.66], [2.08, 2.28, 36.66], [0.19, 5.74, 36.68], [2.49, 8.45, 36.13], [5.57, 8.45, 36.13], [0.19, 2.14, 36.11], [5.7, 0.45, 35.66], [2.36, 0.45, 35.66], [5.69, 5.88, 35.31], [2.36, 5.89, 35.31], [0.19, 7.57, 34.85], [2.49, 3.02, 34.84], [5.58, 3.01, 34.84], [0.19, 0.3, 34.29], [5.98, 7.71, 34.3], [2.08, 7.71, 34.3], [0.19, 4.57, 34.23], [4.03, 7.75, 33.92], [5.92, 4.61, 33.85], [2.13, 4.61, 33.85], [4.03, 1.15, 33.86], [1.73, 9.3, 33.3], [6.33, 9.3, 33.31], [4.03, 4.75, 33.3], [6.21, 6.44, 32.85], [1.85, 6.44, 32.85], [6.18, 0.99, 32.5], [1.88, 0.99, 32.49], [4.04, 10.1, 32.03], [1.73, 3.87, 32.04], [6.34, 3.87, 32.05], [4.03, 6.69, 31.43], [5.94, 10.03, 31.46], [2.16, 10.01, 31.47], [4.04, 2.32, 31.42], [0.2, 10.03, 31.13], [6.03, 2.28, 31.04], [2.13, 2.28, 31.05], [0.16, 5.92, 31.11], [2.36, 8.44, 30.45], [5.69, 8.45, 30.45], [0.2, 2.1, 30.54], [5.7, 0.44, 30.02], [2.42, 0.42, 30.03], [5.71, 5.76, 29.79], [2.29, 5.74, 29.81], [0.18, 7.49, 29.13], [2.39, 2.92, 29.18], [5.62, 2.98, 29.25], [0.26, 0.2, 28.79], [6.0, 7.83, 28.52], [2.07, 7.81, 28.5], [0.17, 4.37, 28.13], [4.03, 7.79, 28.45], [5.8, 4.69, 28.32], [2.12, 4.69, 28.35], [4.06, 1.16, 28.21], [1.68, 9.34, 27.66], [6.42, 9.36, 27.63], [3.96, 4.59, 27.76], [6.15, 6.33, 27.25], [1.86, 6.3, 27.23]], "relaxed_positions_A": [[0.9, 1.48, 7.24], [1.01, 3.65, 7.23], [5.48, 4.46, 8.1], [2.03, 6.68, 8.08], [0.66, 2.59, 7.74], [7.68, 2.62, 8.84], [3.64, 7.66, 9.15], [0.04, 5.32, 9.14], [0.0, 0.12, 9.26], [2.54, 7.09, 9.13], [5.05, 3.92, 9.13], [4.09, 3.13, 9.12], [7.23, 8.35, 8.84], [6.41, 8.26, 9.78], [5.63, 4.15, 10.24], [1.93, 6.91, 10.23], [2.09, 9.84, 10.31], [2.19, 1.14, 10.38], [6.14, 7.16, 10.29], [5.85, 9.31, 10.22], [5.92, 1.32, 10.74], [1.72, 4.02, 10.78], [2.64, 0.02, 10.73], [3.62, 10.81, 11.48], [0.17, 5.12, 11.83], [3.85, 2.79, 11.76], [3.81, 8.13, 11.75], [6.42, 1.02, 11.85], [1.19, 4.41, 11.85], [7.46, 0.32, 11.88], [4.02, 5.53, 12.09], [5.04, 5.48, 12.82], [5.9, 1.42, 12.9], [1.7, 4.07, 12.94], [1.76, 7.09, 13.17], [1.64, 9.26, 13.15], [5.48, 4.38, 13.21], [5.61, 6.54, 13.15], [5.52, 9.51, 13.44], [2.1, 1.3, 13.48], [1.2, 8.15, 13.52], [0.17, 8.1, 14.25], [3.67, 2.42, 14.5], [0.0, 0.0, 14.55], [0.0, 5.43, 14.55], [2.65, 1.69, 14.55], [5.04, 9.18, 14.55], [4.01, 8.45, 14.6], [7.52, 2.76, 14.85], [6.49, 2.72, 15.58], [5.59, 9.56, 15.61], [2.17, 1.35, 15.66], [2.1, 4.37, 15.85], [2.17, 6.55, 15.9], [6.01, 1.6, 15.91], [5.94, 3.78, 15.96], [6.01, 6.8, 16.15], [1.74, 9.45, 16.2], [2.65, 5.43, 16.24], [3.67, 5.39, 16.97], [0.17, 10.57, 17.22], [3.84, 8.15, 17.27], [3.84, 2.72, 17.27], [6.49, 6.46, 17.27], [1.2, 9.84, 17.27], [7.52, 5.73, 17.31], [4.01, 0.05, 17.56], [5.04, 0.0, 18.29], [5.94, 6.85, 18.33], [1.68, 9.5, 18.38], [1.74, 1.65, 18.57], [1.68, 3.83, 18.62], [5.52, 9.75, 18.63], [5.59, 1.07, 18.68], [5.52, 4.08, 18.87], [2.1, 6.74, 18.92], [1.2, 2.72, 18.96], [0.17, 2.67, 19.68], [3.67, 7.85, 19.93], [0.0, 5.43, 19.98], [0.0, 0.0, 19.98], [2.65, 7.12, 19.98], [5.04, 3.74, 19.98], [4.01, 3.02, 20.03], [7.52, 8.2, 20.28], [6.49, 8.15, 21.01], [5.59, 4.13, 21.05], [2.16, 6.79, 21.09], [2.2, 9.89, 21.13], [2.15, 1.17, 21.42], [6.02, 7.04, 21.35], [5.94, 9.21, 21.39], [6.0, 1.39, 21.66], [1.74, 4.03, 21.65], [2.66, 0.05, 21.66], [3.65, 10.84, 22.44], [0.22, 5.19, 22.69], [3.82, 2.71, 22.77], [3.85, 8.14, 22.67], [6.47, 1.01, 22.76], [1.22, 4.43, 22.72], [7.47, 0.27, 22.78], [4.02, 5.47, 22.93], [5.02, 5.44, 23.67], [5.92, 1.37, 23.83], [1.7, 4.07, 23.82], [1.88, 6.93, 24.08], [1.32, 8.93, 23.47], [5.53, 4.33, 23.97], [5.52, 6.5, 24.1], [5.41, 9.44, 24.42], [2.02, 1.13, 24.45], [1.14, 7.93, 24.17], [0.18, 7.92, 25.0], [3.3, 2.38, 25.68], [7.62, 10.38, 25.34], [-0.02, 5.48, 25.43], [2.4, 1.52, 25.56], [4.44, 9.8, 25.18], [3.36, 9.21, 25.07], [0.05, 2.78, 25.56], [6.77, 2.55, 26.28], [4.6, 10.75, 25.96], [1.88, 1.03, 26.61], [6.62, 1.44, 26.85], [5.88, 3.42, 26.43], [5.82, 5.91, 46.48], [2.19, 5.9, 46.48], [0.16, 7.84, 46.1], [2.34, 2.83, 45.95], [5.67, 2.84, 45.95], [0.17, 1.77, 45.38], [5.99, 7.6, 45.48], [2.02, 7.6, 45.48], [0.16, 4.35, 45.24], [4.01, 7.87, 45.65], [5.88, 4.5, 45.19], [2.14, 4.5, 45.19], [4.01, 1.26, 44.94], [1.88, 9.32, 44.57], [6.13, 9.32, 44.57], [4.01, 4.77, 44.61], [6.16, 6.54, 43.99], [1.85, 6.54, 43.99], [6.2, 1.05, 43.72], [1.81, 1.05, 43.72], [4.01, 10.27, 43.2], [1.8, 3.89, 43.25], [6.21, 3.89, 43.25], [4.01, 6.5, 42.64], [5.93, 10.04, 42.76], [2.1, 10.04, 42.77], [4.01, 2.32, 42.62], [0.17, 9.98, 42.36], [5.95, 2.3, 42.23], [2.07, 2.3, 42.23], [0.16, 5.69, 42.28], [2.46, 8.48, 41.71], [5.55, 8.47, 41.72], [0.16, 2.22, 41.71], [5.7, 0.48, 41.26], [2.31, 0.48, 41.26], [5.67, 5.92, 40.89], [2.34, 5.92, 40.89], [0.16, 7.61, 40.44], [2.46, 3.05, 40.43], [5.55, 3.05, 40.43], [0.16, 0.34, 39.88], [5.95, 7.75, 39.89], [2.06, 7.75, 39.89], [0.16, 4.61, 39.82], [4.01, 7.79, 39.51], [5.9, 4.64, 39.44], [2.11, 4.64, 39.44], [4.01, 1.18, 39.44], [1.71, 9.34, 38.89], [6.3, 9.34, 38.89], [4.01, 4.78, 38.89], [6.18, 6.47, 38.43], [1.83, 6.47, 38.43], [6.18, 1.04, 38.07], [1.83, 1.04, 38.07], [4.01, 10.22, 37.62], [1.71, 3.91, 37.61], [6.3, 3.9, 37.61], [4.01, 6.62, 37.06], [5.9, 10.07, 37.07], [2.11, 10.08, 37.07], [4.01, 2.35, 37.0], [0.16, 10.03, 36.69], [5.96, 2.31, 36.62], [2.06, 2.32, 36.62], [0.16, 5.77, 36.63], [2.46, 8.48, 36.08], [5.55, 8.48, 36.08], [0.16, 2.18, 36.07], [5.67, 0.49, 35.61], [2.34, 0.49, 35.61], [5.67, 5.92, 35.26], [2.34, 5.92, 35.26], [0.16, 7.61, 34.8], [2.46, 3.05, 34.79], [5.55, 3.05, 34.79], [0.16, 0.34, 34.24], [5.95, 7.75, 34.25], [2.06, 7.75, 34.25], [0.16, 4.61, 34.18], [4.01, 7.79, 33.87], [5.9, 4.64, 33.8], [2.11, 4.64, 33.8], [4.01, 1.18, 33.81], [1.71, 9.34, 33.26], [6.3, 9.34, 33.26], [4.01, 4.78, 33.25], [6.18, 6.47, 32.8], [1.83, 6.47, 32.8], [6.16, 1.02, 32.44], [1.86, 1.02, 32.42], [4.01, 10.12, 31.97], [1.7, 3.9, 31.98], [6.32, 3.91, 31.99], [4.0, 6.7, 31.4], [5.91, 10.05, 31.42], [2.13, 10.04, 31.42], [4.01, 2.38, 31.37], [0.17, 10.04, 31.07], [5.99, 2.32, 31.0], [2.1, 2.32, 30.99], [0.14, 5.95, 31.07], [2.35, 8.47, 30.38], [5.65, 8.48, 30.39], [0.17, 2.15, 30.47], [5.68, 0.47, 29.97], [2.39, 0.46, 29.97], [5.67, 5.81, 29.73], [2.27, 5.78, 29.75], [0.15, 7.53, 29.07], [2.38, 2.98, 29.12], [5.58, 3.03, 29.19], [0.23, 0.25, 28.77], [5.97, 7.87, 28.46], [2.03, 7.85, 28.44], [0.14, 4.41, 28.07], [4.0, 7.82, 28.36], [5.77, 4.72, 28.26], [2.1, 4.72, 28.29], [4.06, 1.2, 28.17], [1.62, 9.37, 27.58], [6.38, 9.4, 27.58], [3.93, 4.63, 27.67], [6.12, 6.37, 27.18], [1.82, 6.34, 27.17]], "largest_force_eV_per_A": 0.179}, "notes_on_the_results": {"warnings": ["The joined cell has rearranged, moving an atom of O in SrN₂O₆ by 1.6 Å, and another search could end elsewhere.", "Alone, the slab of SrTa₂O₆ has rearranged, moving an atom of Sr by 1.5 Å. Its bare levels are that slab's, and the work is measured against it."]}, "run_times": ["structure search with the learned potential PET-MAD and D3 (252 atoms): 1,041 s on 16 vCPUs (AMD EPYC).", "r²SCAN+rVV10 potentials and edges of a bulk crystal in our DFT code, 2 runs (36 atoms): 6 to 10 s each on 16 vCPUs (AMD EPYC).", "HSE06 band edges of a bulk crystal in our DFT code, 2 runs (36 atoms): 16 to 20 s each on 60 vCPUs (AMD EPYC).", "r²SCAN+rVV10 relaxation of a slab in our DFT code, 3 runs (126 to 252 atoms): 131 to 1,864 s each on 16 vCPUs (Intel Xeon).", "r²SCAN+rVV10 single point of a slab in our DFT code, 3 runs (126 to 252 atoms): 87 to 286 s each on 16 vCPUs (AMD EPYC, Intel Xeon)."]}